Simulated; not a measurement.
{"formula": "Cs4GeBr6", "space_group": "R-3c", "property": "Bader charges", "method": {"name": "r²SCAN+rVV10, with Bader's analysis of the density", "program": "our DFT code", "known_error": "In our tests on over 100 crystals, our DFT code's and VASP's mean charges of an element differed by 0.01 e in the median, and by about 0.3 e at most, in perchlorates, where our DFT code's match a calculation with all the electrons."}, "notes": ["A Bader charge is not an oxidation state: in a salt it's usually smaller, and in an alloy it also counts how the atoms share the space.", "Our own script averages the atoms' charges, and gives any maximum of the density on a bond between two like atoms of a non-metal or metalloid to those atoms.", "The remaining notes are on the crystal's structure and ground state.", "The gap of a halide in r²SCAN+rVV10 is typically 25 to 35% too narrow, by our tests."], "structure": {"cell": {"a": 13.378, "c": 17.118}, "sites": [["Cs", "6a", 0, 0, 0.25], ["Cs", "18e", 0.3711, 0, 0.25], ["Ge", "6b", 0, 0, 0], ["Br", "36f", 0.0248, 0.1851, 0.4039]], "relaxed_in": "r²SCAN+rVV10", "starting_structure": "a guess, made by putting other elements into another crystal's structure, and relaxing or resizing it with learned potentials"}, "values": {"mean_charges_e": {"Cs": 0.84, "Ge": 0.99, "Br": -0.72}, "mean_basin_volumes_Å3": {"Cs": 38.8, "Ge": 18.1, "Br": 41.3}}, "ground_state": {"method": "r²SCAN+rVV10", "program": "our DFT code", "energy_above_hull_meV_per_atom": 18, "magnetic_order": "none"}, "notes_on_the_results": {"notes": ["The basins leave out 5% of the cell, where the density is under 0.001 electrons per bohr³."]}, "run_times": {"this_property": ["Our DFT code, r²SCAN+rVV10 single point with Bader charges (22 atoms, 54 k-points): 25 s on 16 vCPUs (Intel Xeon)."]}}